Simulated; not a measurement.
{"series": "Adsorption of OH on NHx-ended nitrides", "what_changes": "the nitride", "about": "These values are gathered from the members' own records, and the series may have further members that aren't given here. A pair of members is compared in the methods that have both. The methods disagree on it if two put it in opposite orders, each by more than any stated margin, and it's otherwise too close to tell if one is within that margin. Signs are counted likewise. A percentage is null where the mean size is within the margin. Agreement between methods doesn't show that they're right.", "quantities": [{"quantity": "adsorption energy, in eV", "methods_and_checks": ["Plane-wave PAW DFT, with one adsorbate in a periodic slab's cell. A learned potential proposed the poses, r²SCAN+rVV10 relaxed the best, and the other functionals took its lowest structure, which they relaxed again on metals and left as it was elsewhere, so another form may be lower in them. Each value is for the lowest structure found in which the adsorbate stays whole, counted from the clean slab and the free adsorbate, and is negative for binding. A member that reacted in every start, or in effect in its lowest structure, is missing. Reactions weren't searched for and no barrier was calculated, so a member with no remark on a lower product may be only metastable too. Members can also differ in their cell, as each one's coverage shows, and unlike surfaces in their slab's thickness and in how fully they're ended."], "members": [{"member": "AlN(0001), with NH₂ on three in four of the top Al atoms and NH₃ on the rest", "note": "1.0 per nm²; O partly bonded to the surface's N at 2.25 Å, hydrogen-bonded; its class is unchecked against measurements", "r²SCAN+rVV10": -0.77, "rev-vdW-DF2": -0.97, "RPBE-D3": -0.85, "HSE06-D3": -0.56, "ωB97M-V": -0.46}, {"member": "β-Si₃N₄(0001) with 6.0 NH₂ and 6.0 NH per nm²", "note": "0.7 per nm²; hydrogen-bonded; this state may have a partly filled band, so its energy may depend more than usual on the coverage; its class is unchecked against measurements; its own record has a doubt", "r²SCAN+rVV10": -0.85, "rev-vdW-DF2": -1.25, "RPBE-D3": -1.16, "HSE06-D3": -0.14}, {"member": "TiN(111), with a full layer of NH in the places of the next N", "note": "1.1 per nm²; O bonded to the surface's Ti at 1.82 Å, with 3 Ti–N bonds of the slab opened; its class is unchecked against measurements", "r²SCAN+rVV10": -2.94, "rev-vdW-DF2": -2.91, "vdW-DF2": -3.42, "RPBE": -2.85}, {"member": "GaN(0001), with NH₂ on three in four of the top Ga atoms and NH₃ on the rest", "note": "1.0 per nm²; O partly bonded to the surface's N at 2.28 Å, hydrogen-bonded; the search also met a lower product of a reaction, at -1.09 eV in r²SCAN+rVV10; its class is unchecked against measurements", "r²SCAN+rVV10": -0.62, "rev-vdW-DF2": -0.81, "RPBE-D3": -0.69, "HSE06-D3": -0.41, "ωB97M-V": -0.29}, {"member": "θ-TaN(0001), with a full layer of NH in the places of the next N", "note": "1.1 per nm²; O bonded to the surface's Ta at 1.96 Å, with 3 Ta–N bonds of the slab opened; the search also met a lower product of a reaction, at -2.51 eV in r²SCAN+rVV10; its class is unchecked against measurements; its own record has a doubt", "r²SCAN+rVV10": -2.09, "rev-vdW-DF2": -2.19, "vdW-DF2": -2.57, "RPBE": -1.91}], "agreement": {"margin": 0.05, "all methods": {"on_each_member's_sign": {"agree": 5, "disagree": 0}, "on_each_pair's_order": {"agree": 8, "disagree": 2}}, "rev-vdW-DF2 against r²SCAN+rVV10": {"on_each_member's_sign": {"agree": 5, "disagree": 0}, "on_each_pair's_order": {"agree": 10, "disagree": 0}, "mean_difference": -0.172, "mean_absolute_difference_as_percent_of_the_mean_size": 12.7, "mean_absolute_difference_in_changes_between_members_as_percent_of_their_mean_size": 16.1}, "RPBE-D3 against r²SCAN+rVV10": {"on_each_member's_sign": {"agree": 3, "disagree": 0}, "on_each_pair's_order": {"agree": 3, "disagree": 0}, "mean_difference": -0.153, "mean_absolute_difference_as_percent_of_the_mean_size": 20.5, "mean_absolute_difference_in_changes_between_members_as_percent_of_their_mean_size": 104.3}, "HSE06-D3 against r²SCAN+rVV10": {"on_each_member's_sign": {"agree": 3, "disagree": 0}, "on_each_pair's_order": {"agree": 1, "disagree": 2}, "mean_difference": 0.377, "mean_absolute_difference_as_percent_of_the_mean_size": 50.4, "mean_absolute_difference_in_changes_between_members_as_percent_of_their_mean_size": 217.4}, "ωB97M-V against r²SCAN+rVV10": {"on_each_member's_sign": {"agree": 2, "disagree": 0}, "on_each_pair's_order": {"agree": 1, "disagree": 0}, "mean_difference": 0.32, "mean_absolute_difference_as_percent_of_the_mean_size": 46.0, "mean_absolute_difference_in_changes_between_members_as_percent_of_their_mean_size": 13.3}, "vdW-DF2 against r²SCAN+rVV10": {"on_each_member's_sign": {"agree": 2, "disagree": 0}, "on_each_pair's_order": {"agree": 1, "disagree": 0}, "mean_difference": -0.48, "mean_absolute_difference_as_percent_of_the_mean_size": 19.1, "mean_absolute_difference_in_changes_between_members_as_percent_of_their_mean_size": 0.0}, "RPBE against r²SCAN+rVV10": {"on_each_member's_sign": {"agree": 2, "disagree": 0}, "on_each_pair's_order": {"agree": 1, "disagree": 0}, "mean_difference": 0.135, "mean_absolute_difference_as_percent_of_the_mean_size": 5.4, "mean_absolute_difference_in_changes_between_members_as_percent_of_their_mean_size": 10.6}}}]}